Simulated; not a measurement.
{"formula": "CoRuP", "space_group": "Pnma", "property": "orbital make-up of the electronic states", "method": {"name": "r²SCAN, with Löwdin's projections of the states", "program": "our DFT code", "known_error": "In our tests on 61 crystals, our DFT code and VASP agreed within 0.05 eV on a centre and 1 point on a share nine times in ten, but another choice of orbitals often changes a share by 10 to 60% of itself, and typically moves a centre by 0.1 eV, or by 0.3 for an early metal's d and 0.7 for a metal's p."}, "notes": ["Our DFT code projects the states on free atoms' orbitals, made orthogonal by Löwdin's method, and our own script averages over energy, so counts and shares are approximate.", "A shell's centre is the mean energy of the middle 80% of its filled states, over all its element's atoms, and its marks are the means around their 10% and 90% points. Its count includes its share of the bonds, so a formally empty shell has one too.", "Energies are from the Fermi level, and states are counted down to −12 eV, or −17 for P 3p. A shell may have gaps between its marks, so its centre is a mean and needn't be a level. Weight in a distant band can pull a mark far out, and the centre too.", "Densities of states are of both spins, and are converged to about 5%, except beside narrow peaks and in dips. Those at the Fermi level are averaged over about 0.1 eV, so beside a steep edge they take in its tail.", "The rest of the states lies in shells that aren't named, such as most elements' outer s, or in no orbital, as between the atoms. Most metals' empty p shells aren't projected on, so their neighbours' counts and shares take in part of that weight.", "The remaining notes are on the crystal's structure and ground state.", "r²SCAN can give a metal moments that are too large, or that the real one lacks, and can choose the wrong order."], "values": {"filled_shells": {"Co 3d": {"electrons_per_atom": 7.9, "centre_eV": -2.71, "lower_mark_eV": -5.4, "upper_mark_eV": -1.1}, "Ru 4d": {"electrons_per_atom": 7.3, "centre_eV": -3.17, "lower_mark_eV": -6.5, "upper_mark_eV": -0.9}, "P 3p": {"electrons_per_atom": 3.5, "centre_eV": -6.21, "lower_mark_eV": -8.1, "upper_mark_eV": -3.2}}, "states_at_the_fermi_level_per_eV_per_atom": 0.51, "mean_states_per_eV_per_atom_in_ranges_from_the_fermi_level": {"−1.5 to 0 eV": 0.8, "−0.3 to 0 eV": 0.34, "0 to 0.3 eV": 0.75, "0 to 1.5 eV": 0.58}, "shares_at_the_fermi_level_percent": {"Ru 4d": 49, "Co 3d": 42, "P 3p": 5, "the rest": 4}, "states_at_the_fermi_level_per_eV_per_atom_of_its_element": {"Co 3d": 0.64, "Ru 4d": 0.76, "P 3p": 0.083}}, "structure": {"cell": {"a": 5.715, "b": 3.673, "c": 6.63}, "sites": [["Co", "4c", 0.1384, 0.25, 0.0662], ["Ru", "4c", 0.0268, 0.25, 0.6653], ["P", "4c", 0.26, 0.25, 0.3799]], "relaxed_in": "r²SCAN", "starting_structure": "a guess, made by putting other elements into another crystal's structure, and relaxing or resizing it with learned potentials"}, "ground_state": {"method": "r²SCAN", "program": "our DFT code", "energy_above_hull_meV_per_atom": 0, "magnetic_order": "ferromagnetic"}, "notes_on_the_results": {"notes": ["Within 1.5 eV of the Fermi level the density of states, per eV and atom and averaged over about 0.1 eV, is highest (1.63) at −1.30 eV. Within 1.5 eV of the Fermi level it is lowest (0.27) at −0.25 eV."]}, "run_times": {"this_property": ["Our DFT code, r²SCAN single point with density of states (12 atoms, 360 k-points, 2,160-point k-mesh for the density of states, spin-polarised): 1.7 min on 16 vCPUs (AMD EPYC)."]}}